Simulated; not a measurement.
{"material": "amorphous Ge₁₆Te₈₄", "family": "chalcogenide glasses", "design": {"Ge": 16, "As": 0, "Sb": 0, "Si": 0, "Ga": 0, "chalcogens": {"Te": 100}}, "nominal_atomic_percent": {"Ge": 16, "Te": 84.0}, "method": "One small cell of this glass, which a learned potential quenched from the melt. r²SCAN-D3 in the DFT code relaxed the atoms without spin, in a cell whose volume the potential had set, and HSE06 was run on the result. A gap lies between a cell's highest filled and lowest empty levels at Γ. The gap without tail states leaves about four orbitals per hundred atoms out of each band. The formation energy is from the elements' crystals, with no correction. The quench is many orders of magnitude faster than any real melt's, and the glass has no hydrogen or pores, so a deposited film may be denser or lighter. This composition may crystallise or unmix when it is really melted. In tests r²SCAN-D3 lowered the potential's resting cells by 20 to 75 meV/atom, so the potential's structures are approximate.", "check_against_measurements": "None of these values has been checked against measurements.", "atoms_in_the_cell": {"Ge": 13, "Te": 68}, "shows_crystalline_order": false, "formation_energy_ev_per_atom": 0.095, "r2scan_gap_ev": 0.263, "r2scan_gap_without_tail_states_ev": 0.806, "hse06_gap_ev": 0.36, "hse06_gap_without_tail_states_ev": 1.105, "relaxation": {"converged": true, "steps": 10, "energy_change_ev": -2.024, "largest_force_left_ev_per_angstrom": 0.036}, "structure_from_the_learned_potential": {"cubic_cell_side_angstrom": 14.3, "positions_angstrom": {"Ge": [[10.608, 10.657, 12.743], [10.233, 11.797, 9.475], [3.315, 5.506, 6.886], [2.524, 4.384, 12.945], [4.854, 2.043, 6.282], [13.842, 10.974, 14.159], [3.552, 12.25, 5.526], [4.66, 10.303, 3.087], [1.89, 8.596, 5.178], [12.019, 8.355, 9.683], [9.283, 5.364, 1.09], [11.085, 13.079, 0.992], [9.769, 10.92, 1.186]], "Te": [[8.042, 7.019, 13.765], [13.32, 0.919, 4.532], [1.949, 9.98, 14.211], [9.892, 10.21, 3.826], [10.646, 3.751, 13.832], [2.0, 1.501, 1.325], [0.605, 3.1, 5.246], [2.885, 3.916, 8.909], [6.437, 10.74, 11.424], [1.309, 2.462, 11.657], [8.495, 6.265, 5.26], [11.391, 4.539, 6.826], [14.112, 1.588, 13.824], [11.046, 6.526, 2.695], [1.685, 6.697, 12.084], [12.268, 1.901, 10.248], [9.721, 0.38, 2.548], [0.72, 7.526, 1.534], [9.785, 8.874, 10.957], [12.451, 5.792, 10.064], [9.631, 2.524, 6.05], [8.376, 3.033, 12.402], [13.384, 5.163, 2.195], [11.435, 14.213, 8.433], [8.874, 4.199, 9.943], [12.061, 9.084, 0.26], [8.839, 7.875, 7.541], [6.593, 2.192, 0.959], [4.345, 0.014, 10.019], [11.414, 8.776, 7.159], [11.763, 2.334, 2.713], [11.098, 0.075, 12.917], [0.957, 6.53, 6.466], [2.668, 12.017, 3.061], [5.53, 3.023, 8.653], [7.8, 8.197, 3.417], [2.376, 10.428, 7.05], [2.46, 4.21, 1.268], [7.666, 4.103, 2.724], [13.687, 11.49, 6.045], [13.359, 5.932, 12.663], [4.159, 4.135, 4.832], [5.458, 6.292, 0.085], [5.076, 4.354, 12.405], [13.015, 11.842, 11.71], [5.992, 11.353, 5.095], [6.816, 0.903, 4.984], [6.257, 10.854, 8.654], [5.875, 10.197, 0.764], [14.08, 13.327, 8.107], [13.611, 3.149, 7.824], [2.476, 12.345, 10.685], [4.001, 7.856, 3.768], [3.102, 12.655, 13.379], [11.345, 12.585, 4.892], [8.952, 12.906, 11.726], [13.589, 12.815, 1.678], [8.266, 12.489, 7.765], [14.185, 9.637, 10.383], [5.027, 0.799, 2.807], [5.04, 7.428, 7.322], [7.455, 12.383, 1.299], [4.349, 8.734, 11.344], [2.916, 0.282, 6.608], [14.154, 9.172, 3.624], [5.795, 6.864, 9.929], [8.538, 1.778, 8.53], [4.974, 0.568, 12.666]]}}, "structure_relaxed_by_dft": {"cubic_cell_side_angstrom": 14.3, "positions_angstrom": {"Ge": [[10.409, 10.484, 12.847], [10.462, 11.813, 9.534], [3.401, 5.466, 6.903], [2.573, 4.613, 13.191], [4.944, 1.971, 6.332], [13.638, 10.883, 14.105], [3.618, 12.278, 5.426], [4.585, 10.297, 3.088], [1.8, 8.619, 5.186], [11.906, 8.161, 9.678], [9.475, 5.269, 0.929], [10.818, 12.82, 1.058], [9.363, 10.78, 1.085]], "Te": [[8.202, 6.949, 13.605], [13.568, 0.487, 4.43], [1.873, 10.283, 14.05], [9.675, 10.3, 3.779], [10.914, 3.623, 13.768], [2.265, 1.614, 1.476], [0.565, 2.93, 4.731], [2.901, 3.785, 8.83], [6.311, 10.787, 11.417], [1.457, 2.575, 11.907], [8.421, 6.315, 5.218], [11.474, 4.759, 6.618], [0.071, 1.571, 14.041], [11.026, 6.38, 2.699], [1.54, 6.91, 12.52], [12.857, 1.781, 10.363], [9.73, 0.26, 2.694], [0.596, 7.682, 1.576], [9.639, 8.963, 10.759], [12.575, 5.622, 9.968], [9.493, 2.927, 5.975], [8.67, 2.878, 12.347], [13.463, 5.29, 2.02], [11.637, 0.085, 8.526], [8.66, 4.317, 10.026], [11.979, 8.937, 0.097], [8.685, 7.737, 7.575], [6.739, 1.969, 0.875], [4.273, 14.246, 9.989], [11.285, 8.672, 7.179], [11.806, 2.002, 2.823], [11.111, 14.112, 13.04], [1.03, 6.477, 6.429], [2.589, 11.984, 3.033], [5.549, 2.906, 8.708], [7.634, 8.242, 3.409], [2.403, 10.512, 6.975], [2.42, 4.367, 1.513], [7.792, 4.029, 2.507], [13.654, 11.608, 6.059], [13.281, 5.768, 12.591], [4.349, 4.061, 4.88], [5.721, 6.498, 0.33], [5.152, 4.47, 12.786], [12.829, 11.74, 11.667], [6.04, 11.349, 4.996], [6.962, 0.749, 5.234], [6.246, 11.081, 8.587], [5.776, 10.185, 0.733], [14.174, 13.323, 8.225], [13.694, 3.212, 7.21], [2.362, 12.459, 11.022], [3.883, 7.875, 3.779], [3.04, 12.932, 13.638], [11.166, 12.629, 5.28], [9.043, 13.207, 11.404], [13.362, 12.72, 1.641], [8.542, 12.316, 7.656], [14.012, 9.472, 10.423], [5.252, 0.966, 2.933], [5.112, 7.409, 7.406], [7.214, 12.511, 0.983], [4.23, 8.964, 11.195], [2.93, 0.25, 6.539], [13.935, 9.101, 3.756], [5.537, 6.835, 10.05], [8.773, 1.935, 8.492], [4.764, 0.982, 12.449]]}}, "run_times": ["a learned potential's quench at 0.5 K/ps in LAMMPS, 4 melts to a run, 4 runs (400 atoms): 5,441 to 5,759 s each on 4 vCPUs (AMD EPYC).", "a learned potential's quench of 6 small cells in LAMMPS (81 atoms): 157 s on 4 vCPUs (AMD EPYC).", "r²SCAN-D3 relaxation, 6 runs (81 atoms): 146 to 478 s each on 16 vCPUs (AMD EPYC, Intel Xeon).", "r²SCAN-D3 single point, 6 runs (81 atoms): 10 to 16 s each on 16 vCPUs (AMD EPYC, Intel Xeon).", "HSE06 single point, 6 runs (81 atoms): 30 to 49 s each on 16 vCPUs (AMD EPYC, Intel Xeon)."]}